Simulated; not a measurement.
{"series": "Ions by the loss of Cl from CHClₙ, in the gas", "what_changes": "the number of Cl ligands, n", "about": "These values are gathered from the members' own records, and the series may have further members that aren't given here. A pair of members is compared in the methods that have both. The methods disagree on it if two put it in opposite orders, each by more than any stated margin, and it's otherwise too close to tell if one is within that margin. Signs are counted likewise. A percentage is null where the mean size is within the margin. Agreement between methods doesn't show that they're right.", "quantities": [{"quantity": "the threshold at 0 K of dissociative attachment, with the electron on what is lost, in eV", "methods_and_checks": ["A threshold is the least energy that an electron has to bring for the parts at rest, with no barrier or resonance calculated, and a negative one means that the step gives out energy. Single points in PySCF, in a triple-zeta basis with diffuse functions (quadruple zeta for CCSD(T)), on ωB97X-D3(BJ) structures, with a shared spin–orbit shift and, unless the value is vertical, zero-point energy. A member may never have been made. Each ion has the lowest form that any start reached. Other isomers weren't searched for, and may lie lower. Thresholds of attachment aren't checked against measurements."], "members": [{"member": "e⁻ + CHCl → CH + Cl⁻", "note": "The methods disagree on the spin of CHCl: the triplet is lower in PBE0-D3(BJ), by up to 0.04 eV. The relaxed CHCl is taken as the singlet in every method. In the reference determinant of CCSD(T), CHCl is a mixture of spins (⟨S²⟩ is 0.42, against 0.00 for a pure singlet), which makes CCSD(T) less sure.", "ωB97M-V": 0.51, "PBE0-D3(BJ)": 0.6, "r²SCAN-D4": 0.75, "B2GP-PLYP-D3(BJ)": 0.41, "CCSD(T)": 0.42}, {"member": "e⁻ + CHCl3 → CHCl2 + Cl⁻", "ωB97M-V": -0.42, "PBE0-D3(BJ)": -0.46, "r²SCAN-D4": -0.6, "B2GP-PLYP-D3(BJ)": -0.46, "CCSD(T)": -0.39}], "agreement": {"margin": 0.05, "all methods": {"on_each_member's_sign": {"agree": 2, "disagree": 0}, "on_each_pair's_order": {"agree": 1, "disagree": 0}}, "PBE0-D3(BJ) against ωB97M-V": {"on_each_member's_sign": {"agree": 2, "disagree": 0}, "on_each_pair's_order": {"agree": 1, "disagree": 0}, "mean_difference": 0.025, "mean_absolute_difference_as_percent_of_the_mean_size": 14.0, "mean_absolute_difference_in_changes_between_members_as_percent_of_their_mean_size": 14.0}, "r²SCAN-D4 against ωB97M-V": {"on_each_member's_sign": {"agree": 2, "disagree": 0}, "on_each_pair's_order": {"agree": 1, "disagree": 0}, "mean_difference": 0.03, "mean_absolute_difference_as_percent_of_the_mean_size": 45.2, "mean_absolute_difference_in_changes_between_members_as_percent_of_their_mean_size": 45.2}, "B2GP-PLYP-D3(BJ) against ωB97M-V": {"on_each_member's_sign": {"agree": 2, "disagree": 0}, "on_each_pair's_order": {"agree": 1, "disagree": 0}, "mean_difference": -0.07, "mean_absolute_difference_as_percent_of_the_mean_size": 15.1, "mean_absolute_difference_in_changes_between_members_as_percent_of_their_mean_size": 6.5}, "CCSD(T) against ωB97M-V": {"on_each_member's_sign": {"agree": 2, "disagree": 0}, "on_each_pair's_order": {"agree": 1, "disagree": 0}, "mean_difference": -0.03, "mean_absolute_difference_as_percent_of_the_mean_size": 12.9, "mean_absolute_difference_in_changes_between_members_as_percent_of_their_mean_size": 12.9}}}]}